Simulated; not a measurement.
{"material": "Cmcm SrSn(010) on P6₃/mmc Sc₂O₂S(0001)", "family": "metals on semiconductors and insulators", "design": {"substrate": "Sc2O2S", "film": "SrSn", "fit": 1}, "method": "One abrupt interface between two stoichiometric slabs in vacuum, at 0 K, with the film strained to the substrate. Indices are on the axes of each space group's standard setting. Each crystal was relaxed beforehand in r²SCAN+rVV10 in VASP. The learned potential PET-MAD ranked its faces and endings, and with D3 chose the arrangement, and but for magnetic metals and some other magnets set the film's thinning and inner displacements and each slab's far face, which DFT holds as they are. r²SCAN+rVV10 in our DFT code (PAW, 480 eV, dipole correction) relaxed up to 6 Å on each side of the interface, and the same atoms of each slab alone, for up to three pairs of endings. The values are those of the pair with the highest work of separation less the cost of its two cuts, which is the potential's less what the bare slabs gain in DFT. Band edges are those of the unstrained bulk crystals in HSE06, plus any spin–orbit shift from r²SCAN in VASP, lined up by the atoms' potentials in each slab's middle, and followed to the interface along any field there.", "check_against_measurements": {"summary": "The barriers were compared with published measurements on 249 pairs, whatever face was measured and with a pair's two barriers related by its measured gap, and were 0.45 eV off for electrons and 0.53 for holes (root mean square), with the largest misses on wide gaps. Their differences between two substrates under one metal beat predicting none, though for electrons only narrowly without the gaps of over 5 eV, but those between two metals on one substrate didn't: they were 0.44 eV off against 0.38, though 70% of those measured at 0.2 eV or more had the right sign. The works were compared with those of 62 pairs, mostly from liquid drops on ceramics or glass and then raised by 28% (the median by which the solid metals' calculated surface energies exceed their liquids' measured surface tensions), and were 0.76 J/m² too high on average, most of all on nitrides, SiC and diamond, and their differences were worse than predicting none (1.04 against 0.54 J/m²). The dipole is unchecked. Where two metals' barriers were calculated to differ by 0.65 eV or more, the measured difference was typically a third of that, so a ranking of metals is the calculation's, and may not hold in real contacts. The 25 electron barriers that were calculated at 0.6 eV or less, with 1.5 eV or more for holes, were 0.5 eV too low on average. About a fifth of the library was added after this comparison: most of its magnets, ordered alloys and semimetals, every crystal of over 24 atoms, and those with Pr, Nd or a noble gas. Eleven electron barriers with those metals, seven of them Cr's, were then 0.77 eV off, or 0.43 without Cr on BN, which was 2.2 eV too low. Three more were stopped unfinished.", "properties": {"electron barrier": {"bar": "missed, with an error in a change of substrate of 0.63 eV, against a bar of 0.40 and 1.31 for predicting no change", "least_change_taken_as_resolved": "0.65 eV"}, "hole barrier": {"bar": "missed, with an error in a change of substrate of 0.80 eV, against a bar of 0.40 and 1.71 for predicting no change", "least_change_taken_as_resolved": "0.8 eV"}}, "failed": {"a barrier's change between two metals on one substrate": "an error of 0.44 eV, against a bar of 0.40 and 0.38 for predicting no change", "work of separation": "an error in a change of 1.04 J/m², against a bar of 0.45 and 0.54 for predicting no change"}}, "known_limit": "Against measurements of liquid metals on crystals with a gap, this method's works of separation did worse than predicting no change. They are those of ideal, clean faces, and can be many times the measured ones, above all on diamond, SiC and nitrides.", "warnings": ["Nothing tests how far the two crystals would react in time, or whether this interface could be grown. Other faces, endings or oxygen contents can give very different values."], "caution": "Some of these results are doubtful; see the notes after them.", "substrate": {"formula": "Sc2O2S", "space_group": "P6_3/mmc", "lattice_lengths_A": [3.527, 3.527, 12.538], "face": "(0001)", "cells_in_the_ending": 1, "outer_planes_before_relaxing": "O, Sc at 0.5 Å, S at 2.3 Å", "on_the_relaxed_bare_face": "each element's outermost atom lies at a depth of 0.0 Å for O, 0.6 Å for Sc and 2.4 Å for S", "hse06_gap_eV": 3.24, "r2scan_rvv10_gap_without_spin_orbit_coupling_eV": 2.39, "spin_orbit_coupling_included": false, "bare_ionisation_energy_eV": 5.94, "bare_electron_affinity_eV": 2.7}, "film": {"formula": "SrSn", "space_group": "Cmcm", "lattice_lengths_A": [5.071, 12.067, 4.5], "face": "(010)", "cells_in_the_ending": 1, "outer_planes_before_relaxing": "Sr, Sn at 0.7 Å, Sn at 2.6 Å", "on_the_relaxed_bare_face": "each element's outermost atom lies at a depth of 0.0 Å for Sr and 0.5 Å for Sn", "note": "The lattice lengths are the unstrained crystal's, and the bare levels the strained film's.", "bare_work_function_eV": 2.16}, "fit": "4 cells of SrSn(010) on 9 of Sc₂O₂S(0001), with [102] along [11-20], in 97.0 Å² and 167 atoms; the film is strained by +4.3% and +1.8% in the plane and −1.1% along its normal", "values": {"electron_barrier_eV": 0.34, "hole_barrier_eV": 2.9, "work_of_separation_J_per_m2": 0.6, "shortest_distance_across_A": 2.51, "interface_dipole_eV": -0.88}, "standard_errors": {"electron_barrier_eV": 0.2, "hole_barrier_eV": 0.2, "interface_dipole_eV": 0.2}, "definitions": {"electron_barrier_eV": "The substrate's conduction edge less the Fermi level.", "hole_barrier_eV": "The Fermi level less the substrate's valence edge.", "work_of_separation_J_per_m2": "The energy to part the interface into two relaxed slabs, with the film still strained.", "shortest_distance_across_A": "The shortest distance between an atom of the substrate and one of the film.", "interface_dipole_eV": "How far joining raises the film's levels against the substrate's, from where a common vacuum level puts them.", "standard_errors": "Rough allowances for tied endings, a field in a slab, charge in r²SCAN's bands or a semimetal's gap on the k-mesh. They aren't statistical, and leave out the method's own error."}, "search": ["the learned potential PET-MAD, with D3's dispersion, relaxed 32 placings, and has a work of separation of 0.85 J/m² for this one", "Sc₂O₂S ends, before relaxing and in one cell of its face, in O, Sc at 0.5 Å, S at 2.3 Å", "SrSn ends, before relaxing and in one cell of its face, in Sr, Sn at 0.7 Å, Sn at 2.6 Å"], "other_endings": [], "bonding": "shortest distance across 2.51 Å (Sr–O, the film's atom first); contacts within 1.17 times their covalent radii and 0.7 Å of both atoms' shortest: Sr–O 6.2 per nm² at 2.51–2.84 Å, Sr–Sc 2.1 per nm² at 3.33 Å, Sn–Sc 1.0 per nm² at 3.41 Å", "structure": {"cell_A": [[10.582, 0.0, 0.0], [-5.291, 9.164, 0.0], [0.0, 0.0, 43.2]], "symbols": "O Sc S Sc O O Sc S Sc O O Sc S Sc O O Sc S Sc O O Sc S Sc O O Sc S Sc O O Sc S Sc O O Sc S Sc O O Sc S Sc O O Sc S Sc O O Sc S Sc O O Sc S Sc O O Sc S Sc O O Sc S Sc O O Sc S Sc O O Sc S Sc O O Sc S Sc O O Sc S Sc O O Sc S Sc O O Sc S Sc O O Sc S Sc O O Sc S Sc O O Sc S Sc O O Sc S Sc O O Sc S Sc O O Sc S Sc O O Sc S Sc O Sr Sn Sn Sr Sr Sn Sn Sr Sr Sn Sn Sr Sr Sn Sn Sr Sr Sn Sn Sr Sr Sn Sn Sr Sr Sn Sn Sr Sr Sn Sn Sr", "substrate_atoms": 135, "positions_from_the_learned_potential_A": [[-0.0, 2.04, 7.22], [1.76, 1.02, 7.8], [5.29, 9.16, 9.58], [1.76, 1.02, 11.37], [-0.0, 2.04, 11.89], [1.76, 1.02, 13.52], [-0.0, 2.04, 14.04], [0.0, 0.0, 15.83], [-0.0, 2.04, 17.63], [1.76, 1.02, 18.15], [-0.0, 2.04, 19.81], [1.77, 1.02, 20.26], [-5.25, 9.14, 22.1], [1.72, 1.04, 24.0], [-0.05, 2.06, 24.35], [-1.77, 5.09, 7.22], [-0.0, 4.07, 7.8], [8.81, 3.05, 9.58], [-0.0, 4.07, 11.37], [-1.77, 5.09, 11.89], [-0.0, 4.07, 13.52], [-1.76, 5.09, 14.04], [-1.76, 3.05, 15.83], [-1.76, 5.09, 17.63], [-0.0, 4.07, 18.15], [-1.77, 5.1, 19.8], [-0.0, 4.08, 20.24], [8.76, 3.09, 22.09], [0.01, 4.04, 23.65], [-1.57, 5.12, 24.58], [-3.53, 8.15, 7.22], [-1.77, 7.13, 7.8], [7.05, 6.11, 9.58], [-1.77, 7.13, 11.37], [-3.53, 8.15, 11.89], [-1.76, 7.13, 13.52], [-3.53, 8.15, 14.04], [-3.53, 6.11, 15.83], [-3.53, 8.15, 17.63], [-1.76, 7.13, 18.15], [-3.52, 8.14, 19.82], [-1.76, 7.13, 20.26], [-3.51, 6.08, 22.2], [-1.71, 7.12, 23.86], [-3.61, 8.07, 24.63], [3.52, 2.04, 7.22], [5.29, 1.02, 7.8], [-1.77, 9.16, 9.58], [5.29, 1.02, 11.37], [3.52, 2.04, 11.89], [5.29, 1.02, 13.52], [3.53, 2.04, 14.04], [3.53, 0.0, 15.83], [3.53, 2.04, 17.63], [5.29, 1.02, 18.15], [3.54, 2.03, 19.82], [5.29, 1.02, 20.27], [3.49, 0.02, 22.21], [5.32, 0.98, 23.86], [3.56, 2.14, 24.62], [1.76, 5.09, 7.22], [3.52, 4.07, 7.8], [1.76, 3.05, 9.58], [3.52, 4.07, 11.37], [1.76, 5.09, 11.89], [3.53, 4.07, 13.52], [1.76, 5.09, 14.04], [1.76, 3.05, 15.83], [1.76, 5.09, 17.63], [3.53, 4.07, 18.15], [1.77, 5.09, 19.8], [3.53, 4.07, 20.25], [1.81, 3.03, 22.1], [3.52, 4.11, 23.8], [1.63, 5.08, 24.51], [-0.0, 8.15, 7.22], [1.76, 7.13, 7.8], [-0.0, 6.11, 9.58], [1.76, 7.13, 11.37], [-0.0, 8.15, 11.89], [1.76, 7.13, 13.52], [-0.0, 8.15, 14.04], [-0.0, 6.11, 15.83], [-0.0, 8.15, 17.63], [1.76, 7.13, 18.15], [-0.02, 8.16, 19.81], [1.75, 7.14, 20.25], [-0.0, 6.12, 22.06], [1.77, 7.12, 23.83], [0.08, 8.09, 24.43], [7.05, 2.04, 7.22], [8.81, 1.02, 7.8], [1.76, 9.16, 9.58], [8.82, 1.02, 11.37], [7.05, 2.04, 11.89], [8.82, 1.02, 13.52], [7.05, 2.04, 14.04], [7.05, 0.0, 15.83], [7.05, 2.04, 17.63], [8.82, 1.02, 18.15], [7.05, 2.04, 19.8], [8.81, 1.02, 20.24], [1.75, 9.16, 22.06], [8.85, 1.03, 23.65], [7.12, 1.86, 24.58], [5.29, 5.09, 7.22], [7.05, 4.07, 7.8], [5.29, 3.05, 9.58], [7.05, 4.07, 11.37], [5.29, 5.09, 11.89], [7.05, 4.07, 13.52], [5.29, 5.09, 14.04], [5.29, 3.05, 15.83], [5.29, 5.09, 17.63], [7.05, 4.07, 18.15], [5.29, 5.09, 19.83], [7.05, 4.08, 20.27], [5.33, 3.05, 22.19], [7.07, 4.06, 24.11], [5.27, 5.1, 24.51], [3.52, 8.15, 7.22], [5.29, 7.13, 7.8], [3.52, 6.11, 9.58], [5.29, 7.13, 11.37], [3.52, 8.15, 11.89], [5.29, 7.13, 13.52], [3.53, 8.15, 14.04], [3.53, 6.11, 15.83], [3.53, 8.15, 17.63], [5.29, 7.13, 18.15], [3.54, 8.14, 19.81], [5.3, 7.13, 20.25], [3.51, 6.11, 22.11], [5.25, 7.11, 23.81], [3.47, 8.26, 24.51], [3.33, 6.25, 35.98], [0.02, 5.11, 35.51], [4.65, 8.54, 33.57], [1.34, 7.4, 32.88], [4.63, 8.57, 30.11], [1.33, 7.4, 29.5], [3.35, 6.25, 27.68], [0.06, 5.21, 26.75], [-0.64, 8.54, 35.98], [-3.95, 7.4, 35.51], [5.97, 1.67, 33.57], [2.67, 0.52, 32.88], [5.98, 1.66, 30.12], [2.66, 0.53, 29.59], [-0.68, 8.57, 27.65], [-3.9, 7.47, 27.01], [7.3, 3.96, 35.98], [3.99, 2.82, 35.51], [-1.97, 6.25, 33.57], [5.31, 5.1, 32.88], [-1.95, 6.25, 30.12], [5.31, 5.1, 29.54], [7.25, 3.99, 27.62], [3.95, 2.74, 27.0], [0.69, 1.67, 35.98], [7.96, 0.52, 35.51], [2.0, 3.96, 33.57], [-1.3, 2.81, 32.88], [1.98, 3.97, 30.11], [-1.32, 2.82, 29.41], [0.73, 1.65, 27.63], [7.88, 0.46, 26.76]], "relaxed_positions_A": [[-0.0, 2.04, 7.22], [1.76, 1.02, 7.8], [5.29, 9.16, 9.58], [1.76, 1.02, 11.37], [-0.0, 2.04, 11.89], [1.76, 1.02, 13.52], [0.0, 2.04, 14.04], [0.0, 0.0, 15.83], [0.0, 2.04, 17.63], [1.76, 1.02, 18.15], [0.0, 2.03, 19.79], [1.77, 1.02, 20.29], [-5.25, 9.14, 22.1], [1.72, 1.05, 24.05], [-0.06, 2.07, 24.34], [-1.77, 5.09, 7.22], [-0.0, 4.07, 7.8], [8.81, 3.05, 9.58], [-0.0, 4.07, 11.37], [-1.77, 5.09, 11.89], [0.0, 4.07, 13.52], [-1.76, 5.09, 14.04], [-1.76, 3.05, 15.83], [-1.76, 5.09, 17.63], [0.0, 4.07, 18.15], [-1.77, 5.1, 19.78], [-0.0, 4.08, 20.26], [8.77, 3.09, 22.07], [0.0, 4.04, 23.67], [-1.58, 5.12, 24.55], [-3.53, 8.15, 7.22], [-1.77, 7.13, 7.8], [7.05, 6.11, 9.58], [-1.77, 7.13, 11.37], [-3.53, 8.15, 11.89], [-1.76, 7.13, 13.52], [-3.53, 8.15, 14.04], [-3.53, 6.11, 15.83], [-3.53, 8.15, 17.63], [-1.76, 7.13, 18.15], [-3.52, 8.14, 19.8], [-1.77, 7.12, 20.29], [-3.51, 6.09, 22.18], [-1.72, 7.12, 23.88], [-3.61, 8.06, 24.62], [3.52, 2.04, 7.22], [5.29, 1.02, 7.8], [-1.77, 9.16, 9.58], [5.29, 1.02, 11.37], [3.52, 2.04, 11.89], [5.29, 1.02, 13.52], [3.53, 2.04, 14.04], [3.53, 0.0, 15.83], [3.53, 2.04, 17.63], [5.29, 1.02, 18.15], [3.54, 2.03, 19.8], [5.29, 1.02, 20.29], [3.5, 0.02, 22.2], [5.32, 0.98, 23.88], [3.56, 2.15, 24.61], [1.76, 5.09, 7.22], [3.52, 4.07, 7.8], [1.76, 3.05, 9.58], [3.52, 4.07, 11.37], [1.76, 5.09, 11.89], [3.53, 4.07, 13.52], [1.76, 5.09, 14.04], [1.76, 3.05, 15.83], [1.76, 5.09, 17.63], [3.53, 4.07, 18.15], [1.77, 5.09, 19.79], [3.53, 4.06, 20.28], [1.8, 3.03, 22.1], [3.51, 4.12, 23.83], [1.63, 5.09, 24.48], [-0.0, 8.15, 7.22], [1.76, 7.13, 7.8], [-0.0, 6.11, 9.58], [1.76, 7.13, 11.37], [-0.0, 8.15, 11.89], [1.76, 7.13, 13.52], [0.0, 8.15, 14.04], [0.0, 6.11, 15.83], [0.0, 8.15, 17.63], [1.76, 7.13, 18.15], [-0.02, 8.16, 19.79], [1.76, 7.13, 20.26], [-0.0, 6.12, 22.05], [1.77, 7.13, 23.83], [0.08, 8.1, 24.4], [7.05, 2.04, 7.22], [8.81, 1.02, 7.8], [1.76, 9.16, 9.58], [8.82, 1.02, 11.37], [7.05, 2.04, 11.89], [8.82, 1.02, 13.52], [7.05, 2.04, 14.04], [7.05, 0.0, 15.83], [7.05, 2.04, 17.63], [8.82, 1.02, 18.15], [7.05, 2.04, 19.78], [8.81, 1.02, 20.26], [1.75, 9.16, 22.05], [8.84, 1.03, 23.67], [7.12, 1.87, 24.55], [5.29, 5.09, 7.22], [7.05, 4.07, 7.8], [5.29, 3.05, 9.58], [7.05, 4.07, 11.37], [5.29, 5.09, 11.89], [7.05, 4.07, 13.52], [5.29, 5.09, 14.04], [5.29, 3.05, 15.83], [5.29, 5.09, 17.63], [7.05, 4.07, 18.15], [5.29, 5.09, 19.81], [7.05, 4.08, 20.3], [5.32, 3.05, 22.18], [7.07, 4.06, 24.16], [5.26, 5.1, 24.5], [3.52, 8.15, 7.22], [5.29, 7.13, 7.8], [3.52, 6.11, 9.58], [5.29, 7.13, 11.37], [3.52, 8.15, 11.89], [5.29, 7.13, 13.52], [3.53, 8.15, 14.04], [3.53, 6.11, 15.83], [3.53, 8.15, 17.63], [5.29, 7.13, 18.15], [3.54, 8.14, 19.79], [5.3, 7.13, 20.28], [3.52, 6.12, 22.11], [5.24, 7.12, 23.84], [3.47, 8.27, 24.47], [3.33, 6.25, 35.98], [0.02, 5.1, 35.52], [4.65, 8.54, 33.57], [1.34, 7.39, 32.88], [4.63, 8.56, 30.12], [1.34, 7.4, 29.47], [3.36, 6.23, 27.62], [0.04, 5.18, 26.81], [-0.64, 8.54, 35.98], [-3.94, 7.4, 35.52], [5.97, 1.66, 33.57], [2.67, 0.52, 32.88], [5.99, 1.66, 30.13], [2.67, 0.52, 29.56], [-0.67, 8.56, 27.6], [-3.89, 7.47, 27.03], [7.3, 3.96, 35.98], [3.99, 2.81, 35.52], [-1.96, 6.25, 33.57], [5.31, 5.1, 32.88], [-1.94, 6.24, 30.13], [5.32, 5.09, 29.52], [7.25, 3.99, 27.57], [3.95, 2.73, 27.02], [0.69, 1.67, 35.98], [7.96, 0.52, 35.52], [2.0, 3.96, 33.57], [-1.3, 2.81, 32.88], [1.98, 3.96, 30.12], [-1.31, 2.81, 29.39], [0.74, 1.63, 27.57], [7.9, 0.46, 26.81]], "largest_force_eV_per_A": 0.035}, "notes_on_the_results": {"warnings": ["The Fermi level has reached r²SCAN's own conduction band, whose carriers hold it back, so the barriers are less sure. The edges are read just behind the relaxed atoms."]}, "run_times": ["structure search with the learned potential PET-MAD and D3 (167 atoms): 201 s on 16 vCPUs (AMD EPYC).", "r²SCAN+rVV10 potentials and edges of a bulk crystal in our DFT code (10 atoms): 7 s on 16 vCPUs (Intel Xeon).", "HSE06 band edges of a bulk crystal in our DFT code (10 atoms): 10 s on 16 vCPUs (AMD EPYC).", "r²SCAN+rVV10 relaxation of a slab in our DFT code, 2 runs (135 to 167 atoms): 157 to 430 s each on 16 vCPUs (Intel Xeon).", "r²SCAN+rVV10 single point of a slab in our DFT code (167 atoms): 250 s on 60 vCPUs (AMD EPYC).", "r²SCAN+rVV10 single point of a slab in our DFT code (135 atoms): 349 s on 16 vCPUs (Intel Xeon).", "r²SCAN+rVV10 relaxation of a slab in our DFT code (32 atoms): 133 s on 16 vCPUs (Intel Xeon).", "r²SCAN+rVV10 single point of a slab in our DFT code (32 atoms): 142 s on 16 vCPUs (Intel Xeon)."]}